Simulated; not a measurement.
{"material": "P-6m2 TaN(10-10) on Ia-3 Dy₂O₃(110)", "family": "metals on semiconductors and insulators", "design": {"substrate": "Dy2O3", "film": "TaN P-6m2", "fit": 1}, "method": "One abrupt interface between two stoichiometric slabs in vacuum, at 0 K, with the film strained to the substrate. Indices are on the axes of each space group's standard setting. Each crystal was relaxed beforehand in r²SCAN+rVV10 in VASP. The learned potential PET-MAD ranked its faces and endings, and with D3 chose the arrangement, and but for magnetic metals and some other magnets set the film's thinning and inner displacements and each slab's far face, which DFT holds as they are. r²SCAN+rVV10 in our DFT code (PAW, 480 eV, dipole correction) relaxed up to 6 Å on each side of the interface, and the same atoms of each slab alone, for up to three pairs of endings. The values are those of the pair with the highest work of separation less the cost of its two cuts, which is the potential's less what the bare slabs gain in DFT. Band edges are those of the unstrained bulk crystals in HSE06, plus any spin–orbit shift from r²SCAN in VASP, lined up by the atoms' potentials in each slab's middle, and followed to the interface along any field there.", "check_against_measurements": {"summary": "The barriers were compared with published measurements on 249 pairs, whatever face was measured and with a pair's two barriers related by its measured gap, and were 0.45 eV off for electrons and 0.53 for holes (root mean square), with the largest misses on wide gaps. Their differences between two substrates under one metal beat predicting none, though for electrons only narrowly without the gaps of over 5 eV, but those between two metals on one substrate didn't: they were 0.44 eV off against 0.38, though 70% of those measured at 0.2 eV or more had the right sign. The works were compared with those of 62 pairs, mostly from liquid drops on ceramics or glass and then raised by 28% (the median by which the solid metals' calculated surface energies exceed their liquids' measured surface tensions), and were 0.76 J/m² too high on average, most of all on nitrides, SiC and diamond, and their differences were worse than predicting none (1.04 against 0.54 J/m²). The dipole is unchecked. Where two metals' barriers were calculated to differ by 0.65 eV or more, the measured difference was typically a third of that, so a ranking of metals is the calculation's, and may not hold in real contacts. The 25 electron barriers that were calculated at 0.6 eV or less, with 1.5 eV or more for holes, were 0.5 eV too low on average. About a fifth of the library was added after this comparison: most of its magnets, ordered alloys and semimetals, every crystal of over 24 atoms, and those with Pr, Nd or a noble gas. Eleven electron barriers with those metals, seven of them Cr's, were then 0.77 eV off, or 0.43 without Cr on BN, which was 2.2 eV too low. Three more were stopped unfinished.", "properties": {"electron barrier": {"bar": "missed, with an error in a change of substrate of 0.63 eV, against a bar of 0.40 and 1.31 for predicting no change", "least_change_taken_as_resolved": "0.65 eV"}, "hole barrier": {"bar": "missed, with an error in a change of substrate of 0.80 eV, against a bar of 0.40 and 1.71 for predicting no change", "least_change_taken_as_resolved": "0.8 eV"}}, "failed": {"a barrier's change between two metals on one substrate": "an error of 0.44 eV, against a bar of 0.40 and 0.38 for predicting no change", "work of separation": "an error in a change of 1.04 J/m², against a bar of 0.45 and 0.54 for predicting no change"}}, "known_limit": "Against measurements of liquid metals on crystals with a gap, this method's works of separation did worse than predicting no change. They are those of ideal, clean faces, and can be many times the measured ones, above all on diamond, SiC and nitrides. Where our DFT code holds a lanthanide's 4f shell in the core, it uses pslibrary's PAW files with an added f projector. That projector was set by agreement with VASP, so a repeat in VASP isn't wholly independent.", "warnings": ["The 4f electrons of Dy are held in the core, as for a trivalent atom, by pslibrary's PAW files with an added f projector that was set by agreement with VASP.", "Only those faces of Dy₂O₃ that have small cells were tried, so it may have one of lower energy.", "Nothing tests how far the two crystals would react in time, or whether this interface could be grown. Other faces, endings or oxygen contents can give very different values."], "substrate": {"formula": "Dy2O3", "space_group": "Ia-3", "lattice_lengths_A": [10.57, 10.57, 10.57], "face": "(110)", "cells_in_the_ending": 1, "outer_planes_before_relaxing": "Dy₃O₃, DyO₃ at 0.4 Å, DyO₃ at 1.9 Å, Dy₃O₂ at 2.2 Å", "on_the_relaxed_bare_face": "each element's outermost atom lies at a depth of 0.0 Å for O and 0.0 Å for Dy", "hse06_gap_eV": 5.49, "r2scan_rvv10_gap_without_spin_orbit_coupling_eV": 4.43, "spin_orbit_coupling_included": true, "bare_ionisation_energy_eV": 5.86, "bare_electron_affinity_eV": 0.37}, "film": {"formula": "TaN", "space_group": "P-6m2", "lattice_lengths_A": [2.931, 2.931, 2.881], "face": "(10-10)", "cells_in_the_ending": 1, "outer_planes_before_relaxing": "N, Ta at 0.8 Å, N at 2.5 Å", "on_the_relaxed_bare_face": "each element's outermost atom lies at a depth of 0.0 Å for N and 0.6 Å for Ta", "note": "The lattice lengths are the unstrained crystal's, and the bare levels the strained film's.", "bare_work_function_eV": 5.35}, "fit": "9 cells of TaN(10-10) on 1 of Dy₂O₃(110), with [1-21-9] along [1-1-1], in 79.0 Å² and 190 atoms; the film is strained by +4.1% and −0.1% in the plane and −0.9% along its normal", "values": {"electron_barrier_eV": 2.11, "hole_barrier_eV": 3.38, "work_of_separation_J_per_m2": 1.42, "shortest_distance_across_A": 1.86, "interface_dipole_eV": 2.88}, "standard_errors": {"work_of_separation_J_per_m2": 0.05, "electron_barrier_eV": 0.15, "hole_barrier_eV": 0.15, "interface_dipole_eV": 0.25, "shortest_distance_across_A": 0.01}, "definitions": {"electron_barrier_eV": "The substrate's conduction edge less the Fermi level.", "hole_barrier_eV": "The Fermi level less the substrate's valence edge.", "work_of_separation_J_per_m2": "The energy to part the interface into two relaxed slabs, with the film still strained.", "shortest_distance_across_A": "The shortest distance between an atom of the substrate and one of the film.", "interface_dipole_eV": "How far joining raises the film's levels against the substrate's, from where a common vacuum level puts them.", "standard_errors": "Rough allowances for tied endings, a field in a slab, charge in r²SCAN's bands or a semimetal's gap on the k-mesh. They aren't statistical, and leave out the method's own error."}, "search": ["the learned potential PET-MAD, with D3's dispersion, relaxed 32 placings of 2 pairs of endings, and has a work of separation of 1.53 J/m² for this one", "Dy₂O₃ ends, before relaxing and in one cell of its face, in Dy₃O₃, DyO₃ at 0.4 Å, DyO₃ at 1.9 Å, Dy₃O₂ at 2.2 Å", "TaN ends, before relaxing and in one cell of its face, in N, Ta at 0.8 Å, N at 2.5 Å", "the potential has no spin, and was given Y in place of Dy"], "other_endings": ["in the same DFT with Dy₂O₃ ending in DyO₃, Dy₃O₂ at 0.4 Å, O at 0.6 Å, Dy₃O₃ at 2.1 Å, which ranks 0.10 J/m² behind: electron barrier 2.42 eV, hole barrier 3.07 eV, dipole +2.37 eV and work of separation 1.32 J/m², with a bare ionisation energy of 6.06 eV for Dy₂O₃ and Ta–O nearest across (its joined cell's furthest atom, of Ta, moved 0.86 Å)", "another pair of endings ties with the first, in this ranking or in the potential's alone, so its values could have come first"], "bonding": "shortest distance across 1.86 Å (Ta–O, the film's atom first); contacts within 1.17 times their covalent radii and 0.7 Å of both atoms' shortest: Ta–O 2.5 per nm² at 1.86–2.00 Å, N–Dy 7.6 per nm² at 2.44–2.91 Å", "structure": {"cell_A": [[9.154, 0.0, 0.0], [-3.051, 8.63, 0.0], [0.0, 0.0, 44.8]], "symbols": "O Dy O O Dy Dy O O Dy O Dy O O O Dy Dy O O O Dy O Dy O O Dy Dy O O Dy O Dy O O O Dy Dy O O O Dy O Dy O O Dy Dy O O Dy O Dy O O O Dy Dy O O O Dy O Dy O O Dy Dy O O Dy O Dy O O O Dy Dy O O O Dy O Dy O O Dy Dy O O Dy O Dy O O O Dy Dy O O O Dy Ta N Ta N Ta N Ta N Ta N Ta N Ta N Ta N Ta N Ta N Ta N Ta N Ta N Ta N Ta N Ta N Ta N Ta N Ta N Ta N Ta N Ta N Ta N Ta N Ta N Ta N Ta N Ta N Ta N Ta N Ta N Ta N Ta N Ta N Ta N Ta N Ta N Ta N Ta N Ta N Ta N Ta N Ta N Ta N Ta N", "substrate_atoms": 100, "positions_from_the_learned_potential_A": [[0.85, 4.25, 7.27], [4.31, 0.21, 7.46], [3.82, 2.33, 7.33], [6.64, 5.92, 7.49], [1.54, 2.22, 7.64], [4.6, 6.52, 7.67], [2.44, 6.97, 7.53], [-0.66, 1.95, 7.84], [-1.24, 4.16, 7.81], [2.26, 0.02, 7.88], [1.72, 5.34, 8.98], [5.24, 7.82, 9.22], [5.24, 0.81, 9.28], [4.03, 5.22, 9.26], [4.4, 2.99, 9.37], [-1.71, 7.25, 9.3], [6.59, 3.38, 9.52], [2.08, 3.1, 9.56], [-0.47, 5.39, 9.52], [7.47, 1.25, 9.62], [-0.73, 8.53, 10.93], [4.37, 6.62, 11.05], [2.05, 6.43, 11.01], [-0.46, 2.31, 11.2], [-1.51, 4.32, 11.27], [1.52, 8.63, 11.28], [6.58, 6.33, 11.33], [4.05, 2.21, 11.5], [1.73, 2.02, 11.5], [6.84, 0.07, 11.59], [-1.33, 7.41, 12.9], [6.58, 3.23, 12.97], [4.05, 5.57, 12.98], [-0.47, 5.25, 13.06], [1.72, 5.67, 13.14], [7.82, 1.36, 13.14], [2.05, 3.46, 13.21], [0.85, 7.83, 13.29], [0.85, 0.8, 13.3], [4.38, 3.38, 13.38], [3.9, 8.62, 14.69], [7.43, 4.45, 14.76], [-2.32, 6.71, 14.77], [3.78, 1.84, 14.92], [4.58, 6.47, 15.01], [1.53, 2.16, 15.01], [-0.73, 2.48, 15.09], [2.32, 6.24, 15.24], [1.72, 8.49, 15.25], [5.25, 4.32, 15.33], [7.82, 0.94, 16.63], [2.2, 3.51, 16.71], [-0.85, 5.11, 16.72], [1.0, 0.86, 16.8], [-1.72, 7.27, 16.87], [4.38, 2.96, 16.87], [0.47, 7.7, 16.95], [5.11, 7.37, 17.03], [5.63, 1.09, 17.04], [1.33, 5.53, 17.11], [5.38, 4.23, 18.42], [1.33, 2.3, 18.5], [8.16, 2.11, 18.51], [2.58, 6.61, 18.65], [4.58, 0.0, 18.74], [-1.53, 4.32, 18.74], [3.53, 2.02, 18.83], [-2.05, 6.52, 18.97], [4.77, 6.33, 18.98], [0.73, 4.4, 19.06], [4.75, 3.1, 20.4], [0.46, 7.56, 20.47], [1.02, 1.25, 20.47], [5.61, 0.94, 20.55], [7.8, 1.31, 20.59], [1.73, 5.69, 20.6], [5.14, 7.74, 20.69], [6.96, 3.52, 20.78], [3.89, 5.12, 20.74], [-1.72, 7.68, 20.84], [0.89, 4.38, 22.24], [4.37, 0.17, 22.29], [3.72, 2.4, 22.31], [6.92, 6.16, 22.5], [1.5, 2.17, 22.44], [4.59, 6.41, 22.5], [2.36, 6.83, 22.54], [8.45, 1.87, 22.64], [-1.31, 4.11, 22.68], [2.15, 0.07, 22.9], [1.86, 5.34, 24.06], [5.22, 7.84, 24.06], [5.32, 0.84, 24.1], [3.93, 4.89, 23.95], [4.64, 2.93, 24.44], [-1.88, 7.4, 24.3], [6.7, 3.28, 24.23], [1.18, 3.15, 24.65], [-0.16, 6.02, 24.82], [7.38, 1.1, 24.49], [-0.04, 6.08, 37.53], [-1.91, 7.04, 36.75], [-0.55, 7.52, 35.07], [-2.42, 8.48, 34.22], [-0.04, 6.08, 32.55], [-1.91, 7.04, 31.72], [-0.54, 7.49, 30.01], [-2.39, 8.48, 29.18], [2.03, 0.31, 27.47], [-1.93, 7.08, 26.72], [0.98, 3.21, 37.53], [-0.89, 4.17, 36.75], [0.47, 4.64, 35.07], [-1.4, 5.6, 34.22], [0.97, 3.2, 32.55], [-0.89, 4.16, 31.72], [0.47, 4.64, 30.0], [-1.43, 5.59, 29.25], [-0.04, 6.09, 26.72], [-0.83, 4.12, 26.86], [1.99, 0.33, 37.53], [0.12, 1.29, 36.75], [1.49, 1.77, 35.07], [-0.38, 2.72, 34.22], [1.99, 0.33, 32.55], [0.13, 1.29, 31.72], [1.48, 1.79, 30.0], [-0.43, 2.7, 29.29], [1.04, 3.09, 26.49], [0.12, 1.25, 26.68], [6.4, 5.12, 37.53], [4.53, 6.08, 36.75], [5.89, 6.56, 35.07], [4.02, 7.52, 34.22], [6.4, 5.12, 32.55], [4.53, 6.08, 31.72], [5.91, 6.55, 30.03], [4.03, 7.52, 29.22], [5.37, 7.98, 27.46], [4.55, 6.07, 26.9], [7.42, 2.25, 37.53], [5.55, 3.21, 36.75], [6.91, 3.68, 35.07], [5.04, 4.64, 34.22], [7.42, 2.24, 32.55], [5.55, 3.2, 31.72], [6.92, 3.68, 30.04], [5.05, 4.64, 29.23], [6.4, 5.12, 27.51], [5.53, 3.21, 26.86], [5.38, 8.0, 37.53], [6.57, 0.33, 36.75], [7.93, 0.81, 35.07], [6.06, 1.76, 34.22], [5.38, 8.0, 32.55], [6.57, 0.33, 31.72], [7.93, 0.81, 30.04], [6.06, 1.76, 29.23], [7.47, 2.29, 27.57], [6.62, 0.36, 26.83], [3.69, 4.17, 37.53], [1.82, 5.13, 36.75], [3.18, 5.6, 35.07], [1.31, 6.56, 34.22], [3.69, 4.16, 32.55], [1.82, 5.12, 31.72], [3.17, 5.59, 30.03], [1.35, 6.55, 29.24], [2.67, 7.02, 27.5], [1.89, 5.15, 26.64], [4.71, 1.29, 37.53], [2.84, 2.25, 36.75], [4.2, 2.73, 35.07], [2.33, 3.68, 34.22], [4.7, 1.29, 32.55], [2.84, 2.24, 31.72], [4.18, 2.73, 30.03], [2.37, 3.71, 29.25], [3.67, 4.18, 27.52], [2.92, 2.22, 26.72], [2.67, 7.04, 37.53], [0.8, 8.0, 36.75], [2.16, 8.48, 35.07], [3.34, 0.81, 34.22], [2.67, 7.04, 32.55], [0.81, 8.0, 31.72], [2.16, 8.46, 30.03], [3.34, 0.8, 29.2], [4.74, 1.27, 27.48], [0.81, 8.0, 26.81]], "relaxed_positions_A": [[0.85, 4.25, 7.27], [4.31, 0.21, 7.46], [3.82, 2.33, 7.33], [6.64, 5.92, 7.49], [1.54, 2.22, 7.64], [4.6, 6.52, 7.67], [2.44, 6.97, 7.53], [-0.66, 1.95, 7.84], [-1.24, 4.16, 7.81], [2.26, 0.02, 7.88], [1.72, 5.34, 8.98], [5.24, 7.82, 9.22], [5.24, 0.81, 9.28], [4.03, 5.22, 9.26], [4.4, 2.99, 9.37], [-1.71, 7.25, 9.3], [6.59, 3.38, 9.52], [2.08, 3.1, 9.56], [-0.47, 5.39, 9.52], [7.47, 1.25, 9.62], [-0.73, 8.53, 10.93], [4.37, 6.62, 11.05], [2.05, 6.43, 11.01], [-0.46, 2.31, 11.2], [-1.51, 4.32, 11.27], [1.52, 8.63, 11.28], [6.58, 6.33, 11.33], [4.05, 2.21, 11.5], [1.73, 2.02, 11.5], [6.84, 0.07, 11.59], [-1.33, 7.41, 12.9], [6.58, 3.23, 12.97], [4.05, 5.57, 12.98], [-0.47, 5.25, 13.06], [1.72, 5.67, 13.14], [7.82, 1.36, 13.14], [2.05, 3.46, 13.21], [0.85, 7.83, 13.29], [0.85, 0.8, 13.3], [4.38, 3.38, 13.38], [3.9, 8.62, 14.69], [7.43, 4.45, 14.76], [-2.32, 6.71, 14.77], [3.78, 1.84, 14.92], [4.58, 6.47, 15.01], [1.53, 2.16, 15.01], [-0.73, 2.48, 15.09], [2.32, 6.24, 15.24], [1.72, 8.49, 15.25], [5.25, 4.32, 15.33], [7.82, 0.94, 16.63], [2.2, 3.51, 16.71], [-0.85, 5.11, 16.72], [1.0, 0.86, 16.8], [-1.72, 7.27, 16.87], [4.38, 2.96, 16.87], [0.47, 7.7, 16.95], [5.11, 7.37, 17.03], [5.63, 1.09, 17.04], [1.33, 5.53, 17.11], [5.38, 4.23, 18.42], [1.33, 2.3, 18.5], [8.16, 2.11, 18.51], [2.58, 6.61, 18.65], [4.58, 0.0, 18.74], [-1.53, 4.32, 18.74], [3.53, 2.02, 18.83], [-2.05, 6.52, 18.97], [4.77, 6.33, 18.98], [0.73, 4.4, 19.06], [4.75, 3.1, 20.39], [0.46, 7.55, 20.45], [1.02, 1.26, 20.46], [5.61, 0.94, 20.53], [7.8, 1.31, 20.58], [1.74, 5.7, 20.6], [5.14, 7.74, 20.68], [6.96, 3.52, 20.77], [3.89, 5.12, 20.73], [-1.73, 7.69, 20.85], [0.89, 4.38, 22.22], [4.37, 0.17, 22.26], [3.74, 2.39, 22.29], [6.93, 6.15, 22.47], [1.51, 2.18, 22.44], [4.57, 6.4, 22.52], [2.36, 6.84, 22.52], [8.45, 1.88, 22.61], [-1.3, 4.11, 22.67], [2.16, 0.07, 22.87], [1.8, 5.35, 24.06], [5.25, 7.82, 24.06], [5.36, 0.84, 24.06], [3.88, 4.87, 23.92], [4.63, 2.92, 24.41], [-1.82, 7.36, 24.27], [6.69, 3.28, 24.21], [1.15, 3.15, 24.58], [-0.15, 6.03, 24.9], [7.41, 1.1, 24.46], [-0.05, 6.06, 37.43], [-1.92, 7.02, 36.65], [-0.56, 7.5, 34.97], [-2.43, 8.46, 34.12], [-0.05, 6.06, 32.45], [-1.92, 7.02, 31.62], [-0.55, 7.48, 29.9], [-2.4, 8.48, 29.09], [2.04, 0.3, 27.4], [-1.96, 7.07, 26.69], [0.97, 3.19, 37.43], [-0.9, 4.15, 36.65], [0.46, 4.62, 34.97], [-1.41, 5.58, 34.12], [0.96, 3.18, 32.45], [-0.9, 4.14, 31.62], [0.46, 4.6, 29.92], [-1.43, 5.58, 29.12], [-0.06, 6.11, 26.89], [-0.8, 4.1, 26.84], [1.98, 0.31, 37.43], [0.11, 1.27, 36.65], [1.48, 1.75, 34.97], [-0.39, 2.7, 34.12], [1.98, 0.31, 32.45], [0.12, 1.26, 31.62], [1.46, 1.78, 29.92], [-0.44, 2.68, 29.23], [1.03, 3.11, 26.44], [0.11, 1.25, 26.63], [6.39, 5.1, 37.43], [4.52, 6.06, 36.65], [5.88, 6.54, 34.97], [4.01, 7.5, 34.12], [6.39, 5.1, 32.45], [4.52, 6.06, 31.62], [5.89, 6.54, 29.95], [4.02, 7.51, 29.12], [5.37, 7.99, 27.41], [4.55, 6.06, 26.85], [7.41, 2.23, 37.43], [5.54, 3.19, 36.65], [6.9, 3.66, 34.97], [5.03, 4.62, 34.12], [7.41, 2.22, 32.45], [5.54, 3.18, 31.62], [6.9, 3.67, 29.97], [5.04, 4.63, 29.14], [6.38, 5.11, 27.44], [5.53, 3.2, 26.81], [5.37, 7.98, 37.43], [6.56, 0.31, 36.65], [7.92, 0.79, 34.97], [6.05, 1.74, 34.12], [5.37, 7.98, 32.45], [6.56, 0.31, 31.62], [7.92, 0.79, 29.96], [6.06, 1.75, 29.14], [7.47, 2.27, 27.53], [6.61, 0.36, 26.78], [3.68, 4.14, 37.43], [1.81, 5.1, 36.65], [3.17, 5.58, 34.97], [1.3, 6.54, 34.12], [3.68, 4.14, 32.45], [1.81, 5.1, 31.62], [3.17, 5.58, 29.95], [1.31, 6.51, 29.08], [2.69, 7.03, 27.42], [1.9, 5.13, 26.6], [4.7, 1.27, 37.43], [2.83, 2.23, 36.65], [4.19, 2.7, 34.97], [2.32, 3.66, 34.12], [4.69, 1.26, 32.45], [2.83, 2.22, 31.62], [4.18, 2.71, 29.96], [2.36, 3.69, 29.17], [3.67, 4.17, 27.47], [2.93, 2.22, 26.66], [2.66, 7.02, 37.43], [0.79, 7.98, 36.65], [2.15, 8.46, 34.97], [3.34, 0.78, 34.12], [2.66, 7.02, 32.45], [0.8, 7.98, 31.62], [2.15, 8.45, 29.94], [3.33, 0.79, 29.1], [4.73, 1.26, 27.42], [0.83, 8.03, 26.74]], "largest_force_eV_per_A": 0.064}, "run_times": ["structure search with the learned potential PET-MAD and D3 (190 atoms): 369 s on 16 vCPUs (AMD EPYC).", "r²SCAN+rVV10 potentials and edges of a bulk crystal in our DFT code (40 atoms): 9 s on 16 vCPUs (AMD EPYC).", "HSE06 band edges of a bulk crystal in our DFT code (40 atoms): 116 s on 60 vCPUs (AMD EPYC).", "r²SCAN+rVV10 relaxation of a slab in our DFT code, 5 runs (90 to 190 atoms): 40 to 1,253 s each on 16 vCPUs (AMD EPYC).", "r²SCAN+rVV10 single point of a slab in our DFT code, 5 runs (90 to 190 atoms): 61 to 661 s each on 16 vCPUs (AMD EPYC, Intel Xeon)."]}